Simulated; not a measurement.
{"material": "amorphous Ge₃₅Si₁₆Se₃₄.₃Te₁₄.₇", "family": "chalcogenide glasses", "design": {"Ge": 35, "As": 0, "Sb": 0, "Si": 16, "Ga": 0, "chalcogens": {"Se": 70, "Te": 30}}, "nominal_atomic_percent": {"Ge": 35, "Si": 16, "Se": 34.3, "Te": 14.7}, "method": "One small cell of this glass, which a learned potential quenched from the melt. r²SCAN-D3 in the DFT code relaxed the atoms without spin, in a cell whose volume the potential had set, and HSE06 was run on the result. A gap lies between a cell's highest filled and lowest empty levels at Γ. The gap without tail states leaves about four orbitals per hundred atoms out of each band. The formation energy is from the elements' crystals, with no correction. The quench is many orders of magnitude faster than any real melt's, and the glass has no hydrogen or pores, so a deposited film may be denser or lighter. This composition may crystallise or unmix when it is really melted. In tests r²SCAN-D3 lowered the potential's resting cells by 20 to 75 meV/atom, so the potential's structures are approximate.", "check_against_measurements": "None of these values has been checked against measurements.", "atoms_in_the_cell": {"Ge": 28, "Se": 28, "Si": 13, "Te": 12}, "shows_crystalline_order": false, "formation_energy_ev_per_atom": -0.095, "r2scan_gap_ev": 0.239, "r2scan_gap_without_tail_states_ev": 1.272, "hse06_gap_ev": 0.37, "hse06_gap_without_tail_states_ev": 1.623, "relaxation": {"converged": true, "steps": 9, "energy_change_ev": -1.714, "largest_force_left_ev_per_angstrom": 0.051}, "structure_from_the_learned_potential": {"cubic_cell_side_angstrom": 13.312, "positions_angstrom": {"Ge": [[8.39, 2.632, 4.202], [7.765, 11.717, 12.613], [13.18, 4.915, 11.251], [9.903, 12.04, 7.922], [11.382, 4.835, 7.828], [12.826, 3.499, 9.264], [9.892, 7.626, 9.87], [1.972, 11.499, 4.163], [0.894, 1.109, 6.88], [6.437, 2.053, 5.644], [2.74, 0.025, 5.585], [8.274, 9.026, 5.665], [0.578, 6.935, 9.777], [12.033, 1.808, 5.694], [1.769, 3.018, 8.356], [11.63, 1.368, 9.383], [12.871, 10.451, 4.432], [0.681, 2.086, 2.986], [11.629, 4.318, 5.45], [10.527, 1.219, 3.731], [13.124, 5.979, 4.275], [8.969, 3.652, 10.532], [5.994, 10.242, 2.046], [8.884, 4.398, 8.03], [12.663, 7.011, 2.062], [4.428, 5.443, 9.271], [2.969, 9.243, 4.556], [4.51, 12.468, 7.093]], "Se": [[6.158, 9.554, 9.479], [7.345, 0.32, 9.021], [4.443, 4.916, 1.317], [2.464, 11.873, 1.838], [0.757, 12.707, 10.821], [1.703, 2.404, 0.758], [9.275, 4.76, 4.987], [11.869, 7.172, 8.2], [5.225, 1.342, 0.021], [12.299, 11.237, 7.599], [3.766, 0.578, 8.915], [7.672, 3.296, 1.992], [1.736, 4.482, 3.838], [8.099, 6.64, 8.454], [11.489, 12.363, 2.791], [10.352, 7.102, 1.418], [6.794, 9.307, 13.052], [7.838, 12.138, 1.855], [4.234, 11.697, 11.727], [0.997, 6.064, 0.462], [3.395, 8.246, 2.379], [5.794, 3.518, 7.74], [10.696, 8.696, 4.794], [7.497, 8.484, 3.247], [3.586, 7.858, 11.681], [2.315, 9.997, 8.703], [13.071, 9.455, 2.007], [10.249, 1.346, 7.372]], "Si": [[5.444, 2.873, 1.761], [6.744, 13.258, 6.806], [1.985, 9.704, 1.306], [2.271, 11.0, 10.791], [5.644, 1.824, 9.312], [4.492, 10.238, 8.031], [1.864, 9.284, 12.271], [13.248, 13.019, 8.668], [9.721, 8.843, 2.745], [5.338, 2.731, 11.503], [5.103, 9.59, 11.516], [2.21, 4.435, 1.559], [9.882, 11.037, 1.815]], "Te": [[2.363, 5.448, 7.485], [4.919, 8.606, 6.164], [8.488, 11.899, 5.51], [11.607, 3.003, 2.125], [10.547, 5.498, 11.626], [0.838, 8.082, 5.621], [3.07, 3.788, 11.001], [4.406, 1.86, 3.962], [12.881, 8.733, 11.504], [10.051, 1.42, 11.434], [6.935, 4.601, 11.907], [10.306, 10.897, 12.684]]}}, "structure_relaxed_by_dft": {"cubic_cell_side_angstrom": 13.312, "positions_angstrom": {"Ge": [[8.638, 2.593, 3.856], [7.854, 11.886, 12.639], [12.847, 4.896, 11.371], [9.963, 12.176, 8.014], [11.342, 4.845, 7.897], [12.6, 3.399, 9.495], [9.784, 7.589, 9.906], [1.7, 11.59, 4.364], [1.048, 0.867, 7.181], [6.647, 2.162, 5.368], [2.791, 0.197, 5.501], [7.9, 8.873, 5.74], [0.552, 6.827, 9.945], [12.366, 1.742, 5.684], [1.445, 2.948, 8.478], [11.401, 1.307, 9.425], [12.664, 10.531, 4.561], [0.873, 2.109, 2.916], [11.875, 4.237, 5.594], [10.872, 1.313, 3.649], [0.049, 5.828, 4.321], [8.871, 3.752, 10.362], [6.069, 10.293, 1.915], [8.83, 4.384, 7.845], [12.743, 6.933, 2.171], [4.289, 5.385, 9.013], [2.721, 9.312, 4.668], [4.455, 12.444, 7.035]], "Se": [[6.104, 9.494, 9.476], [7.367, 0.461, 8.808], [4.65, 5.08, 1.161], [2.351, 11.925, 2.028], [0.688, 12.738, 10.992], [2.123, 2.447, 0.798], [9.667, 4.628, 4.708], [11.846, 7.146, 8.456], [5.512, 1.461, 13.125], [12.197, 11.111, 7.782], [3.751, 0.436, 8.956], [7.964, 3.608, 1.715], [2.019, 4.482, 3.803], [8.145, 6.671, 8.366], [11.6, 12.399, 2.736], [10.41, 7.046, 1.578], [6.911, 9.345, 12.942], [7.912, 12.146, 1.942], [4.289, 11.737, 11.829], [1.047, 6.146, 0.516], [3.26, 8.316, 2.538], [5.492, 3.529, 7.686], [10.301, 8.384, 5.084], [7.396, 8.485, 3.155], [3.602, 7.947, 11.941], [2.288, 10.03, 8.856], [13.009, 9.398, 2.156], [10.362, 1.349, 7.18]], "Si": [[5.769, 3.04, 1.529], [6.681, 0.009, 6.621], [1.903, 9.799, 1.429], [2.268, 11.083, 10.92], [5.555, 1.798, 9.163], [4.441, 10.247, 8.049], [1.814, 9.35, 12.401], [13.086, 12.932, 8.871], [9.71, 8.796, 2.931], [5.333, 2.782, 11.288], [5.11, 9.635, 11.549], [2.435, 4.543, 1.51], [9.941, 11.015, 1.867]], "Te": [[2.102, 5.112, 7.321], [4.709, 8.523, 6.194], [8.468, 11.714, 5.674], [11.889, 2.871, 1.828], [10.303, 5.503, 11.756], [0.658, 7.994, 5.721], [2.975, 3.739, 10.814], [4.809, 1.745, 3.49], [12.868, 8.664, 11.634], [9.707, 1.423, 11.412], [6.715, 4.824, 11.519], [10.38, 11.025, 12.725]]}}, "run_times": ["a learned potential's quench at 0.5 K/ps in LAMMPS, 4 melts to a run, 4 runs (399 to 400 atoms): 5,292 to 5,705 s each on 4 vCPUs (AMD EPYC).", "a learned potential's quench of 6 small cells in LAMMPS (81 atoms): 304 s on 4 vCPUs (Intel Xeon).", "r²SCAN-D3 relaxation, 6 runs (80 to 82 atoms): 85 to 178 s each on 16 vCPUs (AMD EPYC, Intel Xeon).", "r²SCAN-D3 single point, 6 runs (80 to 82 atoms): 9 to 22 s each on 16 vCPUs (AMD EPYC, Intel Xeon).", "HSE06 single point, 6 runs (80 to 82 atoms): 27 to 56 s each on 16 vCPUs (AMD EPYC, Intel Xeon)."]}